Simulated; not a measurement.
{"material": "Fm-3m HfN(100) on I4/mmm Sr₄As₂O(001)", "family": "metals on semiconductors and insulators", "design": {"substrate": "Sr4As2O", "film": "HfN", "fit": 1}, "method": "One abrupt interface between two stoichiometric slabs in vacuum, at 0 K, with the film strained to the substrate. Indices are on the axes of each space group's standard setting. Each crystal was relaxed beforehand in r²SCAN+rVV10 in VASP. The learned potential PET-MAD ranked its faces and endings, and with D3 chose the arrangement, and but for magnetic metals and some other magnets set the film's thinning and inner displacements and each slab's far face, which DFT holds as they are. r²SCAN+rVV10 in our DFT code (PAW, 480 eV, dipole correction) relaxed up to 6 Å on each side of the interface, and the same atoms of each slab alone, for up to three pairs of endings. The values are those of the pair with the highest work of separation less the cost of its two cuts, which is the potential's less what the bare slabs gain in DFT. Band edges are those of the unstrained bulk crystals in HSE06, plus any spin–orbit shift from r²SCAN in VASP, lined up by the atoms' potentials in each slab's middle, and followed to the interface along any field there.", "check_against_measurements": {"summary": "The barriers were compared with published measurements on 249 pairs, whatever face was measured and with a pair's two barriers related by its measured gap, and were 0.45 eV off for electrons and 0.53 for holes (root mean square), with the largest misses on wide gaps. Their differences between two substrates under one metal beat predicting none, though for electrons only narrowly without the gaps of over 5 eV, but those between two metals on one substrate didn't: they were 0.44 eV off against 0.38, though 70% of those measured at 0.2 eV or more had the right sign. The works were compared with those of 62 pairs, mostly from liquid drops on ceramics or glass and then raised by 28% (the median by which the solid metals' calculated surface energies exceed their liquids' measured surface tensions), and were 0.76 J/m² too high on average, most of all on nitrides, SiC and diamond, and their differences were worse than predicting none (1.04 against 0.54 J/m²). The dipole is unchecked. Where two metals' barriers were calculated to differ by 0.65 eV or more, the measured difference was typically a third of that, so a ranking of metals is the calculation's, and may not hold in real contacts. The 25 electron barriers that were calculated at 0.6 eV or less, with 1.5 eV or more for holes, were 0.5 eV too low on average. About a fifth of the library was added after this comparison: most of its magnets, ordered alloys and semimetals, every crystal of over 24 atoms, and those with Pr, Nd or a noble gas. Eleven electron barriers with those metals, seven of them Cr's, were then 0.77 eV off, or 0.43 without Cr on BN, which was 2.2 eV too low. Three more were stopped unfinished.", "properties": {"electron barrier": {"bar": "missed, with an error in a change of substrate of 0.63 eV, against a bar of 0.40 and 1.31 for predicting no change", "least_change_taken_as_resolved": "0.65 eV"}, "hole barrier": {"bar": "missed, with an error in a change of substrate of 0.80 eV, against a bar of 0.40 and 1.71 for predicting no change", "least_change_taken_as_resolved": "0.8 eV"}}, "failed": {"a barrier's change between two metals on one substrate": "an error of 0.44 eV, against a bar of 0.40 and 0.38 for predicting no change", "work of separation": "an error in a change of 1.04 J/m², against a bar of 0.45 and 0.54 for predicting no change"}}, "known_limit": "Against measurements of liquid metals on crystals with a gap, this method's works of separation did worse than predicting no change. They are those of ideal, clean faces, and can be many times the measured ones, above all on diamond, SiC and nitrides. Our DFT code often warns that a k-mesh, which is shifted off Γ, lacks the crystal's symmetry. For 107 bulk crystals with that warning, the HSE06 gaps were within 0.1 eV of VASP's. Its effect on the slabs is untested.", "warnings": ["Nothing tests how far the two crystals would react in time, or whether this interface could be grown. Other faces, endings or oxygen contents can give very different values."], "caution": "Some of these results are doubtful; see the notes after them.", "substrate": {"formula": "Sr4As2O", "space_group": "I4/mmm", "lattice_lengths_A": [4.839, 4.839, 16.302], "face": "(001)", "cells_in_the_ending": 1, "outer_planes_before_relaxing": "Sr, As at 0.6 Å, Sr₂O at 2.8 Å", "on_the_relaxed_bare_face": "each element's outermost atom lies at a depth of 0.0 Å for Sr, 0.5 Å for As and 2.6 Å for O", "hse06_gap_eV": 1.75, "r2scan_rvv10_gap_without_spin_orbit_coupling_eV": 1.52, "spin_orbit_coupling_included": true, "bare_ionisation_energy_eV": 3.72, "bare_electron_affinity_eV": 1.97}, "film": {"formula": "HfN", "space_group": "Fm-3m", "lattice_lengths_A": [4.514, 4.514, 4.514], "face": "(100)", "cells_in_the_ending": 1, "outer_planes_before_relaxing": "HfN, HfN at 2.3 Å", "on_the_relaxed_bare_face": "each element's outermost atom lies at a depth of 0.0 Å for N and 0.2 Å for Hf", "note": "The lattice lengths are the unstrained crystal's, and the bare levels the strained film's.", "bare_work_function_eV": 2.17}, "fit": "9 cells of HfN(100) on 4 of Sr₄As₂O(001), with [01-1] along [010], in 93.7 Å² and 192 atoms; the film is strained by +1.1% and +1.1% in the plane and −0.1% along its normal", "values": {"electron_barrier_eV": -0.1, "hole_barrier_eV": 1.85, "work_of_separation_J_per_m2": 0.83, "shortest_distance_across_A": 2.7, "interface_dipole_eV": 0.3}, "standard_errors": {"electron_barrier_eV": 0.2, "hole_barrier_eV": 0.2, "interface_dipole_eV": 0.2}, "definitions": {"electron_barrier_eV": "The substrate's conduction edge less the Fermi level.", "hole_barrier_eV": "The Fermi level less the substrate's valence edge.", "work_of_separation_J_per_m2": "The energy to part the interface into two relaxed slabs, with the film still strained.", "shortest_distance_across_A": "The shortest distance between an atom of the substrate and one of the film.", "interface_dipole_eV": "How far joining raises the film's levels against the substrate's, from where a common vacuum level puts them.", "standard_errors": "Rough allowances for tied endings, a field in a slab, charge in r²SCAN's bands or a semimetal's gap on the k-mesh. They aren't statistical, and leave out the method's own error."}, "search": ["the learned potential PET-MAD, with D3's dispersion, relaxed 32 placings, and has a work of separation of 0.85 J/m² for this one", "Sr₄As₂O ends, before relaxing and in one cell of its face, in Sr, As at 0.6 Å, Sr₂O at 2.8 Å", "HfN ends, before relaxing and in one cell of its face, in HfN, HfN at 2.3 Å"], "other_endings": [], "bonding": "shortest distance across 2.70 Å (N–Sr, the film's atom first); contacts within 1.17 times their covalent radii and 0.7 Å of both atoms' shortest: N–Sr 4.3 per nm² at 2.70–2.71 Å, Hf–As 1.1 per nm² at 3.05 Å, Hf–Sr 4.3 per nm² at 3.27 Å", "structure": {"cell_A": [[9.678, 0.0, 0.0], [0.0, 9.678, 0.0], [0.0, 0.0, 50.4]], "symbols": "Sr As Sr Sr O As Sr Sr As Sr Sr O As Sr Sr As Sr Sr O As Sr Sr As Sr Sr O As Sr Sr As Sr Sr O As Sr Sr As Sr Sr O As Sr Sr As Sr Sr O As Sr Sr As Sr Sr O As Sr Sr As Sr Sr O As Sr Sr As Sr Sr O As Sr Sr As Sr Sr O As Sr Sr As Sr Sr O As Sr Hf N Hf N Hf N Hf N Hf N Hf N Hf N Hf N Hf N Hf N Hf N Hf N Hf N Hf N Hf N Hf N Hf N Hf N Hf N Hf N Hf N Hf N Hf N Hf N Hf N Hf N Hf N Hf N Hf N Hf N Hf N Hf N Hf N Hf N Hf N Hf N Hf N Hf N Hf N Hf N Hf N Hf N Hf N Hf N Hf N Hf N Hf N Hf N Hf N Hf N Hf N Hf N Hf N Hf N", "substrate_atoms": 84, "positions_from_the_learned_potential_A": [[0.0, 0.01, 7.32], [2.42, 2.41, 7.85], [2.42, 9.68, 10.05], [9.68, 2.42, 10.05], [9.68, 9.68, 9.92], [2.42, 2.42, 12.3], [4.84, 4.84, 12.91], [2.42, 2.42, 15.42], [0.0, 0.0, 16.03], [0.0, 2.42, 18.24], [2.42, 0.0, 18.24], [2.42, 2.42, 18.24], [0.0, 0.0, 20.46], [2.42, 2.42, 21.07], [0.0, 0.0, 23.57], [2.42, 2.42, 24.18], [2.42, 9.63, 26.48], [0.05, 2.42, 26.26], [9.66, 0.01, 26.45], [2.42, 2.42, 28.79], [5.07, 4.62, 29.02], [0.0, 4.85, 7.32], [2.42, 7.25, 7.85], [2.42, 4.84, 10.05], [9.68, 7.26, 10.05], [9.68, 4.84, 9.92], [2.42, 7.26, 12.3], [4.84, 9.68, 12.91], [2.42, 7.26, 15.42], [0.0, 4.84, 16.03], [0.0, 7.26, 18.24], [2.42, 4.84, 18.24], [2.42, 7.26, 18.24], [0.0, 4.84, 20.46], [2.42, 7.26, 21.07], [0.0, 4.84, 23.57], [2.42, 7.26, 24.18], [2.42, 4.89, 26.48], [0.04, 7.26, 26.49], [9.66, 4.82, 26.44], [2.41, 7.26, 28.78], [5.07, 0.23, 29.03], [4.84, 0.01, 7.32], [7.25, 2.41, 7.85], [7.26, 9.68, 10.05], [4.84, 2.42, 10.05], [4.84, 9.68, 9.92], [7.26, 2.42, 12.3], [9.68, 4.84, 12.91], [7.26, 2.42, 15.42], [4.84, 0.0, 16.03], [4.84, 2.42, 18.24], [7.26, 0.0, 18.24], [7.26, 2.42, 18.24], [4.84, 0.0, 20.46], [7.26, 2.42, 21.07], [4.84, 0.0, 23.57], [7.26, 2.42, 24.18], [7.26, 9.64, 26.26], [4.79, 2.42, 26.27], [4.85, 0.01, 26.45], [7.26, 2.42, 28.49], [9.45, 4.62, 29.02], [4.84, 4.85, 7.32], [7.25, 7.25, 7.85], [7.26, 4.84, 10.05], [4.84, 7.26, 10.05], [4.84, 4.84, 9.92], [7.26, 7.26, 12.3], [9.68, 9.68, 12.91], [7.26, 7.26, 15.42], [4.84, 4.84, 16.03], [4.84, 7.26, 18.24], [7.26, 4.84, 18.24], [7.26, 7.26, 18.24], [4.84, 4.84, 20.46], [7.26, 7.26, 21.07], [4.84, 4.84, 23.57], [7.26, 7.26, 24.18], [7.26, 4.88, 26.26], [4.79, 7.26, 26.48], [4.85, 4.82, 26.45], [7.26, 7.25, 28.8], [9.46, 0.23, 29.03], [5.65, 4.05, 42.89], [4.04, 5.66, 43.08], [4.03, 5.66, 40.74], [5.65, 4.05, 40.77], [5.64, 4.05, 38.5], [4.03, 5.66, 38.5], [4.04, 5.65, 36.26], [5.65, 4.04, 36.24], [5.67, 4.02, 33.94], [4.04, 5.64, 34.02], [3.98, 5.71, 31.94], [5.61, 4.08, 31.61], [8.87, 4.05, 42.89], [7.26, 5.66, 43.08], [7.26, 5.66, 40.74], [8.87, 4.05, 40.77], [8.87, 4.05, 38.5], [7.26, 5.66, 38.5], [7.25, 5.64, 36.23], [8.87, 4.04, 36.24], [8.84, 4.02, 33.94], [7.26, 5.65, 33.93], [7.26, 5.74, 31.75], [8.92, 4.09, 31.61], [2.42, 4.05, 42.89], [0.81, 5.66, 43.08], [0.81, 5.66, 40.74], [2.42, 4.05, 40.77], [2.42, 4.05, 38.5], [0.8, 5.66, 38.5], [0.79, 5.65, 36.26], [2.42, 4.04, 36.29], [2.42, 4.02, 34.05], [0.8, 5.65, 34.02], [0.87, 5.71, 31.94], [2.42, 4.09, 31.81], [5.65, 0.82, 42.89], [4.04, 2.43, 43.08], [4.03, 2.43, 40.74], [5.65, 0.82, 40.77], [5.64, 0.82, 38.5], [4.03, 2.43, 38.5], [4.04, 2.43, 36.23], [5.65, 0.82, 36.24], [5.67, 0.84, 33.93], [4.04, 2.43, 33.93], [3.94, 2.43, 31.76], [5.61, 0.77, 31.61], [8.87, 0.82, 42.89], [7.26, 2.43, 43.08], [7.26, 2.43, 40.74], [8.87, 0.82, 40.77], [8.87, 0.82, 38.5], [7.26, 2.43, 38.5], [7.26, 2.43, 36.2], [8.87, 0.82, 36.24], [8.84, 0.84, 33.94], [7.26, 2.43, 33.84], [7.26, 2.43, 31.54], [8.92, 0.77, 31.61], [2.42, 0.82, 42.89], [0.81, 2.43, 43.08], [0.81, 2.43, 40.74], [2.42, 0.82, 40.77], [2.42, 0.82, 38.5], [0.8, 2.43, 38.5], [0.79, 2.43, 36.22], [2.42, 0.82, 36.29], [2.42, 0.84, 34.05], [0.8, 2.43, 33.93], [0.89, 2.43, 31.76], [2.42, 0.76, 31.81], [5.65, 7.27, 42.89], [4.04, 8.88, 43.08], [4.03, 8.88, 40.74], [5.65, 7.27, 40.77], [5.64, 7.27, 38.5], [4.03, 8.88, 38.5], [4.04, 8.89, 36.26], [5.65, 7.27, 36.29], [5.67, 7.26, 34.05], [4.05, 8.89, 34.02], [3.98, 8.83, 31.94], [5.59, 7.27, 31.81], [8.87, 7.27, 42.89], [7.26, 8.88, 43.08], [7.26, 8.88, 40.74], [8.87, 7.27, 40.77], [8.87, 7.27, 38.5], [7.26, 8.88, 38.5], [7.26, 8.9, 36.23], [8.87, 7.27, 36.29], [8.84, 7.27, 34.05], [7.26, 8.89, 33.93], [7.26, 8.79, 31.76], [8.93, 7.27, 31.81], [2.42, 7.27, 42.89], [0.81, 8.88, 43.08], [0.81, 8.88, 40.74], [2.42, 7.27, 40.77], [2.42, 7.27, 38.5], [0.8, 8.88, 38.5], [0.79, 8.89, 36.26], [2.42, 7.27, 36.33], [2.42, 7.27, 34.14], [0.8, 8.89, 34.02], [0.86, 8.82, 31.94], [2.42, 7.27, 31.93]], "relaxed_positions_A": [[0.0, 0.01, 7.32], [2.42, 2.41, 7.85], [2.42, 9.68, 10.05], [9.68, 2.42, 10.05], [9.68, 9.68, 9.92], [2.42, 2.42, 12.3], [4.84, 4.84, 12.91], [2.42, 2.42, 15.42], [0.0, 0.0, 16.03], [0.0, 2.42, 18.24], [2.42, 0.0, 18.24], [2.42, 2.42, 18.24], [0.0, 0.0, 20.46], [2.42, 2.42, 21.07], [0.0, 0.0, 23.57], [2.42, 2.42, 24.18], [2.42, 9.64, 26.48], [0.05, 2.42, 26.28], [9.66, 0.01, 26.36], [2.42, 2.42, 28.67], [5.05, 4.63, 29.06], [0.0, 4.85, 7.32], [2.42, 7.25, 7.85], [2.42, 4.84, 10.05], [9.68, 7.26, 10.05], [9.68, 4.84, 9.92], [2.42, 7.26, 12.3], [4.84, 9.68, 12.91], [2.42, 7.26, 15.42], [0.0, 4.84, 16.03], [0.0, 7.26, 18.24], [2.42, 4.84, 18.24], [2.42, 7.26, 18.24], [0.0, 4.84, 20.46], [2.42, 7.26, 21.07], [0.0, 4.84, 23.57], [2.42, 7.26, 24.18], [2.42, 4.88, 26.48], [0.03, 7.26, 26.48], [9.66, 4.83, 26.35], [2.42, 7.25, 28.67], [5.05, 0.21, 29.06], [4.84, 0.01, 7.32], [7.25, 2.41, 7.85], [7.26, 9.68, 10.05], [4.84, 2.42, 10.05], [4.84, 9.68, 9.92], [7.26, 2.42, 12.3], [9.68, 4.84, 12.91], [7.26, 2.42, 15.42], [4.84, 0.0, 16.03], [4.84, 2.42, 18.24], [7.26, 0.0, 18.24], [7.26, 2.42, 18.24], [4.84, 0.0, 20.46], [7.26, 2.42, 21.07], [4.84, 0.0, 23.57], [7.26, 2.42, 24.18], [7.26, 9.63, 26.28], [4.79, 2.42, 26.28], [4.85, 0.01, 26.36], [7.26, 2.42, 28.57], [9.47, 4.63, 29.06], [4.84, 4.85, 7.32], [7.25, 7.25, 7.85], [7.26, 4.84, 10.05], [4.84, 7.26, 10.05], [4.84, 4.84, 9.92], [7.26, 7.26, 12.3], [9.68, 9.68, 12.91], [7.26, 7.26, 15.42], [4.84, 4.84, 16.03], [4.84, 7.26, 18.24], [7.26, 4.84, 18.24], [7.26, 7.26, 18.24], [4.84, 4.84, 20.46], [7.26, 7.26, 21.07], [4.84, 4.84, 23.57], [7.26, 7.26, 24.18], [7.26, 4.88, 26.27], [4.8, 7.26, 26.48], [4.85, 4.83, 26.35], [7.26, 7.26, 28.67], [9.47, 0.21, 29.06], [5.65, 4.04, 42.9], [4.04, 5.66, 43.09], [4.03, 5.66, 40.74], [5.65, 4.04, 40.77], [5.65, 4.04, 38.5], [4.03, 5.66, 38.5], [4.03, 5.66, 36.25], [5.65, 4.04, 36.28], [5.67, 4.02, 33.99], [4.04, 5.64, 34.03], [3.98, 5.71, 31.96], [5.61, 4.08, 31.64], [8.88, 4.04, 42.9], [7.26, 5.66, 43.09], [7.26, 5.66, 40.74], [8.88, 4.04, 40.77], [8.87, 4.04, 38.5], [7.26, 5.66, 38.5], [7.26, 5.66, 36.22], [8.87, 4.04, 36.28], [8.84, 4.01, 33.99], [7.26, 5.64, 33.96], [7.26, 5.73, 31.82], [8.9, 4.08, 31.64], [2.42, 4.04, 42.9], [0.81, 5.66, 43.09], [0.81, 5.66, 40.74], [2.42, 4.04, 40.77], [2.42, 4.04, 38.5], [0.81, 5.66, 38.5], [0.81, 5.66, 36.25], [2.42, 4.03, 36.32], [2.42, 4.02, 34.09], [0.79, 5.64, 34.03], [0.86, 5.71, 31.96], [2.42, 4.08, 31.82], [5.65, 0.82, 42.9], [4.04, 2.43, 43.09], [4.03, 2.43, 40.74], [5.65, 0.82, 40.77], [5.65, 0.82, 38.5], [4.03, 2.43, 38.5], [4.03, 2.43, 36.22], [5.65, 0.82, 36.28], [5.67, 0.85, 33.99], [4.05, 2.43, 33.96], [3.96, 2.43, 31.82], [5.61, 0.78, 31.65], [8.88, 0.82, 42.9], [7.26, 2.43, 43.09], [7.26, 2.43, 40.74], [8.88, 0.82, 40.77], [8.87, 0.82, 38.5], [7.26, 2.43, 38.5], [7.26, 2.43, 36.2], [8.87, 0.82, 36.28], [8.84, 0.85, 33.99], [7.26, 2.43, 33.9], [7.26, 2.43, 31.62], [8.9, 0.78, 31.65], [2.42, 0.82, 42.9], [0.81, 2.43, 43.09], [0.81, 2.43, 40.74], [2.42, 0.82, 40.77], [2.42, 0.82, 38.5], [0.81, 2.43, 38.5], [0.81, 2.43, 36.22], [2.42, 0.83, 36.33], [2.42, 0.84, 34.09], [0.79, 2.43, 33.96], [0.88, 2.43, 31.82], [2.42, 0.78, 31.82], [5.65, 7.27, 42.9], [4.04, 8.88, 43.09], [4.03, 8.88, 40.74], [5.65, 7.27, 40.77], [5.65, 7.27, 38.5], [4.03, 8.88, 38.5], [4.03, 8.88, 36.25], [5.65, 7.27, 36.32], [5.67, 7.27, 34.09], [4.04, 8.89, 34.03], [3.98, 8.83, 31.97], [5.61, 7.27, 31.82], [8.88, 7.27, 42.9], [7.26, 8.88, 43.09], [7.26, 8.88, 40.74], [8.88, 7.27, 40.77], [8.87, 7.27, 38.5], [7.26, 8.88, 38.5], [7.26, 8.88, 36.22], [8.86, 7.27, 36.32], [8.84, 7.27, 34.09], [7.26, 8.9, 33.96], [7.26, 8.81, 31.83], [8.91, 7.27, 31.82], [2.42, 7.27, 42.9], [0.81, 8.88, 43.09], [0.81, 8.88, 40.74], [2.42, 7.27, 40.77], [2.42, 7.27, 38.5], [0.81, 8.88, 38.5], [0.81, 8.88, 36.25], [2.42, 7.27, 36.37], [2.42, 7.27, 34.18], [0.79, 8.89, 34.03], [0.86, 8.83, 31.97], [2.42, 7.27, 31.94]], "largest_force_eV_per_A": 0.044}, "notes_on_the_results": {"warnings": ["The Fermi level has reached r²SCAN's own conduction band, whose carriers hold it back, so the barriers are less sure. The edges are read just behind the relaxed atoms.", "A negative barrier's size isn't reliable, since the edges were corrected after the charge had settled, and the k-mesh misses the band's extremum. It means that there is little or no barrier, and that the other is about the gap."]}, "run_times": ["structure search with the learned potential PET-MAD and D3 (192 atoms): 157 s on 16 vCPUs (AMD EPYC).", "r²SCAN+rVV10 potentials and edges of a bulk crystal in our DFT code (7 atoms): 9 s on 16 vCPUs (Intel Xeon).", "HSE06 band edges of a bulk crystal in our DFT code (7 atoms): 8 s on 16 vCPUs (AMD EPYC).", "r²SCAN+rVV10 relaxation of a slab in our DFT code, 3 runs (84 to 192 atoms): 106 to 974 s each on 16 vCPUs (AMD EPYC, Intel Xeon).", "r²SCAN+rVV10 single point of a slab in our DFT code (192 atoms): 452 s on 60 vCPUs (Intel Xeon).", "r²SCAN+rVV10 single point of a slab in our DFT code, 2 runs (84 to 108 atoms): 63 to 190 s each on 16 vCPUs (AMD EPYC)."]}